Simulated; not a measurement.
{"material": "P2₁ Te₂O₅(001) on P6₃/mmc MoS₂(0001)", "family": "junctions of semiconductors and insulators", "design": {"substrate": "MoS2", "film": "Te2O5", "fit": 1}, "method": "One abrupt interface between two stoichiometric slabs in vacuum, at 0 K, with the film strained to the substrate. Indices are on the axes of each space group's standard setting. Each crystal was relaxed beforehand in r²SCAN+rVV10 in VASP. The learned potential PET-MAD ranked its faces and endings, and with D3 chose the arrangement, and but for magnetic metals and some other magnets set the film's thinning and inner displacements and each slab's far face, which DFT holds as they are. r²SCAN+rVV10 in our DFT code (PAW, 480 eV, dipole correction) relaxed up to 6 Å on each side of the interface, and the same atoms of each slab alone, for up to three pairs of endings. The values are those of the pair with the highest work of separation less the cost of its two cuts, which is the potential's less what the bare slabs gain in DFT. Band edges are those of the unstrained bulk crystals in HSE06, plus any spin–orbit shift from r²SCAN in VASP, lined up by the atoms' potentials in each slab's middle, and followed to the interface along any field there.", "check_against_measurements": {"summary": "The valence offsets were compared with published measurements on 103 pairs, whatever face was measured, and the conduction offsets on 40, many of them derived from measured gaps. They were 0.91 and 0.93 eV off (root mean square). Half of the valence offsets were within 0.38 eV, but 19 missed by over 1 eV, and the worst by 3.9 eV. Sorted afterwards, those with a face that is said to be made neutral by a partly filled plane, or with a warning of a field, did no better than predicting no change, and those with a gap of over 6 eV were about 1.2 eV off. The work and the dipole are unchecked. About a fifth of the library was added after this comparison: most of its magnets, ordered alloys and semimetals, every crystal of over 24 atoms, and those with Pr, Nd or a noble gas.", "properties": {"valence offset": {"bar": "missed, with a mean error in a change of 0.92 eV, against a bar of 0.35 and 1.76 for predicting no change", "least_change_taken_as_resolved": "0.95 eV"}, "conduction offset": {"bar": "missed, with a mean error in a change of 0.70 eV, against a bar of 0.35 and 1.42 for predicting no change", "least_change_taken_as_resolved": "0.95 eV"}}}, "warnings": ["Nothing tests how far the two crystals would react in time, or whether this interface could be grown. Other faces, endings or oxygen contents can give very different values."], "caution": "Some of these results are doubtful; see the notes after them.", "substrate": {"formula": "MoS2", "space_group": "P6_3/mmc", "lattice_lengths_A": [3.175, 3.175, 12.402], "face": "(0001)", "cells_in_the_ending": 1, "outer_planes_before_relaxing": "S, Mo at 1.6 Å", "on_the_relaxed_bare_face": "each element's outermost atom lies at a depth of 0.0 Å for S and 1.6 Å for Mo", "hse06_gap_eV": 1.45, "r2scan_rvv10_gap_without_spin_orbit_coupling_eV": 1.01, "spin_orbit_coupling_included": true, "bare_ionisation_energy_eV": 5.73, "bare_electron_affinity_eV": 4.29}, "film": {"formula": "Te2O5", "space_group": "P2_1", "lattice_lengths_A": [5.371, 4.681, 7.903], "face": "(001)", "cells_in_the_ending": 1, "outer_planes_before_relaxing": "O, Te at 0.8 Å, O₂ at 2.1 Å, O₂ at 3.0 Å (the cut goes through a plane of O₂, and leaves it partly filled, with O)", "on_the_relaxed_bare_face": "each element's outermost atom lies at a depth of 0.0 Å for O and 0.8 Å for Te", "note": "The lattice lengths are the unstrained crystal's, and the bare levels the strained film's.", "hse06_gap_eV": 3.33, "r2scan_rvv10_gap_without_spin_orbit_coupling_eV": 2.56, "spin_orbit_coupling_included": true, "bare_ionisation_energy_eV": 8.47, "bare_electron_affinity_eV": 5.14}, "fit": "2 cells of Te₂O₅(001) on 6 of MoS₂(0001), with [100] along [1-100], in 52.4 Å² and 156 atoms; the film is strained by +2.4% and +1.7% in the plane and −3.1% along its normal", "values": {"valence_offset_eV": -2.72, "conduction_offset_eV": -0.83, "work_of_separation_J_per_m2": 0.23, "shortest_distance_across_A": 2.99, "interface_dipole_eV": 0.02, "alignment": "staggered (type II), with the lower conduction edge in Te₂O₅ and the higher valence edge in MoS₂"}, "standard_errors": {}, "definitions": {"valence_offset_eV": "The film's valence edge less the substrate's.", "conduction_offset_eV": "The film's conduction edge less the substrate's.", "work_of_separation_J_per_m2": "The energy to part the interface into two relaxed slabs, with the film still strained.", "shortest_distance_across_A": "The shortest distance between an atom of the substrate and one of the film.", "interface_dipole_eV": "How far joining raises the film's levels against the substrate's, from where a common vacuum level puts them."}, "search": ["the learned potential PET-MAD, with D3's dispersion, relaxed 32 placings, and has a work of separation of 0.32 J/m² for this one", "MoS₂ ends, before relaxing and in one cell of its face, in S, Mo at 1.6 Å", "Te₂O₅ ends, before relaxing and in one cell of its face, in O, Te at 0.8 Å, O₂ at 2.1 Å, O₂ at 3.0 Å (the cut goes through a plane of O₂, and leaves it partly filled, with O)", "Te₂O₅ is chiral, and the search may have laid it in either hand"], "other_endings": [], "bonding": "shortest distance across 2.99 Å (O–S, the film's atom first); contacts within 1.17 times their covalent radii and 0.7 Å of both atoms' shortest: none", "structure": {"cell_A": [[0.0, 5.499, 0.0], [-9.524, 0.0, 0.0], [0.0, 0.0, 60.48]], "symbols": "S Mo S S Mo S S Mo S S Mo S S Mo S S Mo S S Mo S S Mo S S Mo S S Mo S S Mo S S Mo S S Mo S S Mo S S Mo S S Mo S S Mo S S Mo S S Mo S S Mo S S Mo S S Mo S S Mo S S Mo S O Te O O O O Te Te O O O O Te O O Te O O O O Te Te O O O O Te O O Te O O O O Te Te O O O O Te O O Te O O O O Te Te O O O O Te O O Te O O O O Te Te O O O O Te O O Te O O O O Te Te O O O O Te O", "substrate_atoms": 72, "positions_from_the_learned_potential_A": [[-4.76, 0.92, 6.8], [-6.35, 1.83, 8.36], [-4.76, 0.92, 9.91], [-6.35, 1.83, 12.96], [-4.76, 0.92, 14.52], [-6.35, 1.83, 16.07], [-4.76, 0.92, 19.16], [-6.35, 1.83, 20.72], [-4.76, 0.92, 22.27], [-6.35, 1.83, 25.31], [-4.77, 0.91, 26.87], [-6.35, 1.83, 28.43], [-6.35, 3.67, 6.8], [-7.94, 4.58, 8.36], [-6.35, 3.67, 9.91], [-7.94, 4.58, 12.96], [-6.35, 3.67, 14.52], [-7.94, 4.58, 16.07], [-6.35, 3.67, 19.16], [-7.94, 4.58, 20.72], [-6.35, 3.67, 22.27], [-7.94, 4.58, 25.3], [-6.35, 3.66, 26.85], [-7.93, 4.57, 28.41], [-1.59, 0.92, 6.8], [-3.18, 1.83, 8.36], [-1.59, 0.92, 9.91], [-3.17, 1.83, 12.96], [-1.59, 0.92, 14.52], [-3.17, 1.83, 16.07], [-1.59, 0.92, 19.16], [-3.17, 1.83, 20.72], [-1.59, 0.92, 22.27], [-3.18, 1.83, 25.31], [-1.59, 0.92, 26.86], [-3.18, 1.85, 28.41], [-3.18, 3.67, 6.8], [-4.76, 4.58, 8.36], [-3.18, 3.67, 9.91], [-4.76, 4.58, 12.96], [-3.17, 3.67, 14.52], [-4.76, 4.58, 16.07], [-3.17, 3.67, 19.16], [-4.76, 4.58, 20.72], [-3.17, 3.67, 22.27], [-4.77, 4.58, 25.3], [-3.19, 3.67, 26.86], [-4.78, 4.57, 28.41], [-7.94, 0.92, 6.8], [-0.0, 1.83, 8.36], [-7.94, 0.92, 9.91], [-0.0, 1.83, 12.96], [-7.94, 0.92, 14.52], [-0.0, 1.83, 16.07], [-7.94, 0.92, 19.16], [-0.0, 1.83, 20.72], [-7.94, 0.92, 22.27], [-0.0, 1.83, 25.31], [-7.94, 0.91, 26.87], [-0.01, 1.84, 28.42], [-0.0, 3.67, 6.8], [-1.59, 4.58, 8.36], [-0.0, 3.67, 9.91], [-1.59, 4.58, 12.96], [-0.0, 3.67, 14.52], [-1.59, 4.58, 16.07], [-0.0, 3.67, 19.16], [-1.59, 4.58, 20.72], [-0.0, 3.67, 22.27], [-1.59, 4.58, 25.31], [-9.52, 3.66, 26.85], [-1.59, 4.58, 28.41], [-1.53, 0.78, 53.68], [-0.07, 1.26, 52.75], [-0.84, 2.65, 51.58], [-0.22, 5.35, 51.4], [-2.93, 1.23, 50.56], [-2.92, 3.97, 50.52], [-1.7, 2.62, 49.88], [-4.06, 5.34, 49.71], [-0.54, 3.97, 49.08], [-0.57, 1.23, 49.05], [-2.69, 2.55, 48.24], [-3.24, 5.33, 48.0], [-2.25, 1.29, 46.86], [-3.98, 1.58, 46.07], [-1.6, 3.02, 45.98], [-9.39, 3.3, 45.2], [-0.87, 4.76, 44.05], [-0.45, 2.08, 43.84], [-3.05, 3.32, 43.11], [-3.06, 0.59, 43.06], [-1.8, 4.75, 42.45], [-4.18, 1.95, 42.22], [-0.68, 0.62, 41.61], [-0.68, 3.38, 41.56], [-2.83, 4.64, 40.83], [-3.24, 1.95, 40.62], [-2.25, 3.41, 39.47], [-3.98, 3.69, 38.69], [-1.6, 5.14, 38.59], [-9.39, 5.42, 37.81], [-0.86, 1.34, 36.59], [-0.3, 4.14, 36.43], [-2.94, 5.43, 35.55], [-2.97, 2.67, 35.52], [-1.69, 1.33, 34.91], [-4.11, 4.06, 34.75], [-0.56, 2.74, 34.12], [-0.51, 5.45, 34.09], [-2.52, 1.25, 33.16], [-3.28, 4.0, 33.04], [-2.18, 5.23, 31.96], [-3.44, 0.24, 30.76], [-6.29, 0.78, 53.68], [-4.84, 1.26, 52.75], [-5.6, 2.65, 51.58], [-4.98, 5.35, 51.4], [-7.69, 1.23, 50.56], [-7.68, 3.97, 50.52], [-6.46, 2.62, 49.88], [-8.82, 5.34, 49.71], [-5.3, 3.97, 49.08], [-5.33, 1.23, 49.05], [-7.45, 2.55, 48.24], [-8.0, 5.33, 48.0], [-7.01, 1.29, 46.86], [-8.74, 1.58, 46.07], [-6.36, 3.02, 45.98], [-4.63, 3.3, 45.2], [-5.63, 4.76, 44.05], [-5.21, 2.08, 43.84], [-7.82, 3.32, 43.11], [-7.82, 0.59, 43.06], [-6.57, 4.75, 42.45], [-8.95, 1.95, 42.22], [-5.45, 0.62, 41.61], [-5.44, 3.38, 41.56], [-7.6, 4.64, 40.83], [-8.0, 1.95, 40.62], [-7.01, 3.41, 39.47], [-8.74, 3.69, 38.69], [-6.36, 5.14, 38.59], [-4.63, 5.42, 37.81], [-5.6, 1.34, 36.59], [-5.06, 4.15, 36.42], [-7.69, 5.42, 35.59], [-7.71, 2.68, 35.56], [-6.44, 1.32, 34.92], [-8.85, 4.05, 34.79], [-5.35, 2.73, 34.11], [-5.31, 5.46, 34.05], [-7.42, 1.34, 33.24], [-7.99, 4.03, 33.06], [-7.37, 5.46, 31.88], [-8.92, 0.44, 31.08]], "relaxed_positions_A": [[-4.76, 0.92, 6.8], [-6.35, 1.83, 8.36], [-4.76, 0.92, 9.91], [-6.35, 1.83, 12.96], [-4.76, 0.92, 14.52], [-6.35, 1.83, 16.07], [-4.76, 0.92, 19.16], [-6.35, 1.83, 20.72], [-4.76, 0.92, 22.27], [-6.36, 1.83, 25.34], [-4.78, 0.92, 26.9], [-6.36, 1.84, 28.46], [-6.35, 3.67, 6.8], [-7.94, 4.58, 8.36], [-6.35, 3.67, 9.91], [-7.94, 4.58, 12.96], [-6.35, 3.67, 14.52], [-7.94, 4.58, 16.07], [-6.35, 3.67, 19.16], [-7.94, 4.58, 20.72], [-6.35, 3.67, 22.27], [-7.95, 4.59, 25.34], [-6.36, 3.67, 26.88], [-7.94, 4.58, 28.44], [-1.59, 0.92, 6.8], [-3.18, 1.83, 8.36], [-1.59, 0.92, 9.91], [-3.17, 1.83, 12.96], [-1.59, 0.92, 14.52], [-3.17, 1.83, 16.07], [-1.59, 0.92, 19.16], [-3.17, 1.83, 20.72], [-1.59, 0.92, 22.27], [-3.19, 1.84, 25.34], [-1.6, 0.93, 26.9], [-3.19, 1.86, 28.44], [-3.18, 3.67, 6.8], [-4.76, 4.58, 8.36], [-3.18, 3.67, 9.91], [-4.76, 4.58, 12.96], [-3.17, 3.67, 14.52], [-4.76, 4.58, 16.07], [-3.17, 3.67, 19.16], [-4.76, 4.58, 20.72], [-3.17, 3.67, 22.27], [-4.78, 4.59, 25.33], [-3.19, 3.68, 26.89], [-4.78, 4.58, 28.44], [-7.94, 0.92, 6.8], [-0.0, 1.83, 8.36], [-7.94, 0.92, 9.91], [0.0, 1.83, 12.96], [-7.94, 0.92, 14.52], [0.0, 1.83, 16.07], [-7.94, 0.92, 19.16], [0.0, 1.83, 20.72], [-7.94, 0.92, 22.27], [-0.01, 1.84, 25.34], [-7.95, 0.92, 26.9], [-0.02, 1.85, 28.45], [-0.0, 3.67, 6.8], [-1.59, 4.58, 8.36], [-0.0, 3.67, 9.91], [-1.59, 4.58, 12.96], [0.0, 3.67, 14.52], [-1.59, 4.58, 16.07], [0.0, 3.67, 19.16], [-1.59, 4.58, 20.72], [0.0, 3.67, 22.27], [-1.6, 4.6, 25.34], [-9.54, 3.67, 26.89], [-1.6, 4.59, 28.44], [-1.49, 0.76, 53.66], [-0.03, 1.24, 52.73], [-0.8, 2.63, 51.55], [-0.18, 5.33, 51.38], [-2.88, 1.22, 50.54], [-2.87, 3.95, 50.49], [-1.66, 2.6, 49.86], [-4.01, 5.33, 49.68], [-0.5, 3.96, 49.06], [-0.53, 1.22, 49.03], [-2.65, 2.53, 48.21], [-3.2, 5.31, 47.98], [-2.21, 1.28, 46.83], [-3.94, 1.56, 46.05], [-1.56, 3.0, 45.96], [-9.35, 3.29, 45.17], [-0.83, 4.74, 44.03], [-0.41, 2.06, 43.81], [-3.01, 3.31, 43.09], [-3.02, 0.57, 43.03], [-1.76, 4.74, 42.42], [-4.14, 1.94, 42.2], [-0.64, 0.61, 41.58], [-0.63, 3.36, 41.53], [-2.79, 4.62, 40.81], [-3.2, 1.93, 40.59], [-2.21, 3.39, 39.44], [-3.94, 3.68, 38.66], [-1.56, 5.12, 38.57], [-9.35, 5.41, 37.79], [-0.82, 1.31, 36.58], [-0.25, 4.12, 36.43], [-2.93, 5.42, 35.57], [-2.89, 2.68, 35.54], [-1.66, 1.31, 34.91], [-4.07, 4.03, 34.76], [-0.5, 2.68, 34.14], [-0.51, 5.41, 34.1], [-2.52, 1.26, 33.2], [-3.2, 3.99, 33.1], [-2.35, 5.3, 31.91], [-3.77, 0.32, 30.96], [-6.25, 0.76, 53.66], [-4.79, 1.24, 52.73], [-5.56, 2.63, 51.55], [-4.94, 5.33, 51.38], [-7.65, 1.22, 50.54], [-7.63, 3.95, 50.49], [-6.42, 2.6, 49.86], [-8.78, 5.33, 49.68], [-5.26, 3.96, 49.06], [-5.29, 1.22, 49.03], [-7.41, 2.53, 48.21], [-7.96, 5.31, 47.98], [-6.97, 1.28, 46.83], [-8.7, 1.56, 46.05], [-6.32, 3.0, 45.96], [-4.59, 3.29, 45.17], [-5.59, 4.74, 44.03], [-5.17, 2.06, 43.81], [-7.77, 3.31, 43.09], [-7.78, 0.57, 43.03], [-6.52, 4.74, 42.42], [-8.9, 1.94, 42.2], [-5.4, 0.61, 41.58], [-5.39, 3.36, 41.53], [-7.55, 4.62, 40.81], [-7.96, 1.93, 40.59], [-6.97, 3.39, 39.44], [-8.7, 3.68, 38.66], [-6.32, 5.12, 38.57], [-4.59, 5.41, 37.79], [-5.58, 1.31, 36.59], [-5.02, 4.12, 36.42], [-7.69, 5.42, 35.58], [-7.64, 2.69, 35.55], [-6.41, 1.3, 34.91], [-8.82, 4.03, 34.78], [-5.27, 2.67, 34.14], [-5.29, 5.41, 34.08], [-7.35, 1.33, 33.23], [-7.95, 4.03, 33.09], [-7.42, 5.46, 31.87], [-9.0, 0.48, 31.2]], "largest_force_eV_per_A": 0.045}, "notes_on_the_results": {"warnings": ["Te₂O₅'s bare levels, and so the dipole, are those of its partly filled plane, and may be far from a real surface's. So may the line-up, where the crystals hardly bond."]}, "run_times": ["structure search with the learned potential PET-MAD and D3 (156 atoms): 603 s on 16 vCPUs (AMD EPYC).", "r²SCAN+rVV10 potentials and edges of a bulk crystal in our DFT code, 2 runs (6 to 14 atoms): 5 to 13 s each on 16 vCPUs (AMD EPYC, Intel Xeon).", "HSE06 band edges of a bulk crystal in our DFT code, 2 runs (6 to 14 atoms): 6 to 17 s each on 16 vCPUs (AMD EPYC).", "r²SCAN+rVV10 relaxation of a slab in our DFT code, 3 runs (72 to 156 atoms): 37 to 342 s each on 16 vCPUs (AMD EPYC).", "r²SCAN+rVV10 single point of a slab in our DFT code, 3 runs (72 to 156 atoms): 21 to 126 s each on 16 vCPUs (AMD EPYC)."]}